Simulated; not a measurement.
{"formula": "Nb3AsS3", "space_group": "P6_3/m", "property": "plasma frequency and Fermi velocity", "method": {"name": "r²SCAN", "program": "The DFT code and BoltzTraP2 26.3.1", "known_error": "In our tests on 28 metals, its plasma frequencies missed the measured ones by 13% in the median and were mostly too high, most of all in the magnets Fe and FeSn, at 1.7 and 2.6 times the measured."}, "notes": ["BoltzTraP2 interpolated the bands from 252 irreducible k-points. The sums over the Fermi surface are at 300 K, without spin–orbit coupling. The plasma frequency is Drude's, unscreened. All electrons are taken to have one mean free path λ, which isn't calculated. Correlations that make electrons heavier are left out."], "structure": {"cell": {"a": 9.645, "c": 3.526}, "sites": [["Nb", "6h", 0.4837, 0.1143, 0.25], ["As", "2c", "1/3", "2/3", 0.25], ["S", "6h", 0.3481, 0.2933, 0.25]], "relaxed_in": "r²SCAN", "starting_structure": "a guess, made by putting other elements into another crystal's structure, and relaxing or resizing it with learned potentials"}, "values": {"plasma_frequency_eV": 2.12, "rms_fermi_velocity_1e5_m_per_s": 3.55, "resistivity_times_mean_free_path_1e-16_ohm_m2": 40.7, "lowest_plasma_frequency_eV": 1.33, "highest_plasma_frequency_eV": 3.15, "resistivity_times_mean_free_path_along_best_axis_1e-16_ohm_m2": 18.8, "resistivity_times_mean_free_path_along_worst_axis_1e-16_ohm_m2": 97.9}, "ground_state": {"method": "r²SCAN", "program": "dft", "energy_above_hull_meV_per_atom": 55, "magnetic_order": "none"}, "notes_on_the_results": {"notes": ["The plasma frequency is 1.33 eV in the ab plane and 3.15 along c, with a root mean square of 2.12. On their own k-mesh, these sums have 0.28 states per eV and atom at the Fermi level.", "The resistivity times λ is 97.9 × 10⁻¹⁶ Ω m² in the ab plane and 18.8 along c, with a harmonic mean of 40.7."]}, "run_times": {"this_property": ["r²SCAN single point with band energies, 5 runs (14 atoms, 176 k-points): from 7 s (bands at 35 k-points) to 21 s (bands at 320 k-points) on 16 vCPUs (AMD EPYC), summing to 76 s.", "BoltzTraP2, band interpolation and Boltzmann transport, 3 runs (14 atoms, 7 bands): from 2 s (35 irreducible k-points) to 3 s (252 irreducible k-points) on 4 vCPUs (Intel Xeon), summing to 7 s.", "Together these used 21 vCPU-minutes."]}}